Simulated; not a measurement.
{"formula": "Ra(PF6)2", "space_group": "P1", "property": "Bader charges", "method": {"name": "r²SCAN+rVV10, with Bader's analysis of the density", "program": "our DFT code", "known_error": "In our tests on over 100 crystals, our DFT code's and VASP's mean charges of an element differed by 0.01 e in the median, and by about 0.3 e at most, in perchlorates, where our DFT code's match a calculation with all the electrons."}, "notes": ["A Bader charge is not an oxidation state: in a salt it's usually smaller, and in an alloy it also counts how the atoms share the space.", "Our own script averages the atoms' charges, and gives any maximum of the density on a bond between two like atoms of a non-metal or metalloid to those atoms.", "The values leave out spin–orbit coupling.", "The remaining notes are on the crystal's structure and ground state.", "Nearly all the compounds of Ra from which the hull is built are copies of like elements' compounds, so a missing competing phase is likelier than usual.", "The gap of a halide in r²SCAN+rVV10 is typically 25 to 35% too narrow, by our tests."], "values": {"mean_charges_e": {"Ra": 1.83, "P": 3.99, "F": -0.82}, "mean_basin_volumes_Å3": {"Ra": 26.7, "P": 2.2, "F": 13.8}}, "structure": {"cell": {"a": 5.122, "b": 5.277, "c": 9.132, "alpha": 77.72, "beta": 76.1, "gamma": 60.26}, "sites": [["Ra", "1a", 0, 0, 0], ["P", "1a", 0.3569, 0.41, 0.7371], ["P", "1a", 0.3029, 0.2836, 0.2719], ["F", "1a", -0.0185, 0.4681, 0.2056], ["F", "1a", 0.0886, 0.4941, 0.8968], ["F", "1a", 0.1595, 0.7288, 0.6625], ["F", "1a", 0.1773, 0.2747, 0.6881], ["F", "1a", 0.2125, 0.534, 0.3697], ["F", "1a", 0.179, 0.1044, 0.3988], ["F", "1a", 0.4068, 1.0379, 0.1503], ["F", "1a", 0.4418, 0.4625, 0.123], ["F", "1a", 0.5269, 0.5323, 0.8134], ["F", "1a", 0.542, 0.087, 0.8372], ["F", "1a", 0.6165, 0.3194, 0.5986], ["F", "1a", 0.6427, 0.0999, 0.3106]], "relaxed_in": "r²SCAN+rVV10", "starting_structure": "a guess, made by putting other elements into another crystal's structure, with its cell estimated from like compounds, by learned potentials and a fit to DFT's volumes"}, "ground_state": {"method": "r²SCAN+rVV10", "program": "our DFT code", "energy_above_hull_meV_per_atom": 0, "magnetic_order": "none"}, "notes_on_the_results": {"notes": ["The basins leave out 5% of the cell, where the density is under 0.001 electrons per bohr³."]}, "run_times": {"this_property": ["Our DFT code, r²SCAN+rVV10 single point with Bader charges (15 atoms, 196 k-points): 45 s on 16 vCPUs (Intel Xeon)."]}}